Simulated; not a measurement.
{"series": "On the (110) face of a rutile dioxide, ZrCl₄ converts the oxide: a metal atom leaves with Cl ligands, and the rest of the reagent stays", "what_changes": "the compound", "about": "These values are gathered from the members' own records, and the series may have further members that aren't given here. A pair of members is compared in the methods that have both. The methods disagree on it if two put it in opposite orders, each by more than any stated margin, and it's otherwise too close to tell if one is within that margin. Signs are counted likewise. A percentage is null where the mean size is within the margin. Agreement between methods doesn't show that they're right.", "quantities": [{"quantity": "the energy of the conversion, in eV", "methods_and_checks": ["A model of a step in thermal atomic layer etching. Materials and reagents are varied systematically, so this pair needn't be a known or workable etch. Each value is the energy of its equation's right side less the left, so a large positive one is a very unfavourable step. What isn't in square brackets is a gas. Each gas is the one written molecule, though some would condense or form dimers, as those of Al and Ga do strongly. A conversion counts from the free reagent and the bare surface, so it includes the binding of all that stays. The merely adsorbed reagent may lie far lower, so a negative value doesn't show that the oxide is etched. Plane-wave PAW DFT, with no zero-point terms. Learned potentials proposed the structures, r²SCAN+rVV10 converged them, and any other method is a single point on those. RPBE has no dispersion term, so can put a state that dispersion binds, as it does a large adsorbed molecule, far too high. This sort of step hasn't been checked against measurements on surfaces. With two or more ligands on the atom, one search alone can miss a far lower form. "], "members": [{"member": "SnO₂", "note": "[surface] + ZrCl₄ → [converted surface] + SnCl₄. Its own record lists a doubt.", "r²SCAN+rVV10": -0.88, "HSE06-D3(BJ)": -1.08, "rev-vdW-DF2": -0.97, "RPBE": -0.82, "ωB97M-V": -1.17}, {"member": "TiO₂", "note": "[surface] + ZrCl₄ → [converted surface] + TiCl₄. Its own record lists a doubt.", "r²SCAN+rVV10": 0.1, "HSE06-D3(BJ)": 0.04, "rev-vdW-DF2": 0.1, "RPBE": 0.37, "ωB97M-V": 0.08}], "agreement": {"margin": 0.03, "all methods but RPBE": {"on_each_member's_sign": {"agree": 2, "disagree": 0}, "on_each_pair's_order": {"agree": 1, "disagree": 0}}, "all methods": {"on_each_member's_sign": {"agree": 2, "disagree": 0}, "on_each_pair's_order": {"agree": 1, "disagree": 0}}, "HSE06-D3(BJ) against r²SCAN+rVV10": {"on_each_member's_sign": {"agree": 2, "disagree": 0}, "on_each_pair's_order": {"agree": 1, "disagree": 0}, "mean_difference": -0.13, "mean_absolute_difference_as_percent_of_the_mean_size": 26.5, "mean_absolute_difference_in_changes_between_members_as_percent_of_their_mean_size": 14.3}, "rev-vdW-DF2 against r²SCAN+rVV10": {"on_each_member's_sign": {"agree": 2, "disagree": 0}, "on_each_pair's_order": {"agree": 1, "disagree": 0}, "mean_difference": -0.045, "mean_absolute_difference_as_percent_of_the_mean_size": 9.2, "mean_absolute_difference_in_changes_between_members_as_percent_of_their_mean_size": 9.2}, "ωB97M-V against r²SCAN+rVV10": {"on_each_member's_sign": {"agree": 2, "disagree": 0}, "on_each_pair's_order": {"agree": 1, "disagree": 0}, "mean_difference": -0.155, "mean_absolute_difference_as_percent_of_the_mean_size": 31.6, "mean_absolute_difference_in_changes_between_members_as_percent_of_their_mean_size": 27.6}, "RPBE against r²SCAN+rVV10": {"on_each_member's_sign": {"agree": 2, "disagree": 0}, "on_each_pair's_order": {"agree": 1, "disagree": 0}, "mean_difference": 0.165, "mean_absolute_difference_as_percent_of_the_mean_size": 33.7, "mean_absolute_difference_in_changes_between_members_as_percent_of_their_mean_size": 21.4}}}]}